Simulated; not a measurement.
{"property": "how strain changes a point defect's energies", "host": "β-Ga2O3", "formula": "Ga2O3", "defect": "Ni on a site of Ga", "symbol": "Ni_Ga", "method": "Plane-wave PAW DFT, in a supercell of 170 sites with one k-point away from Γ, Gaussian smearing of 0.01 eV and no symmetry, at 0 K and without vibrations, dispersion or spin–orbit coupling. Each charge starts from its own lowest site, structure and spin, which a search of many sites, rebonded shapes and random moves had found in r²SCAN and HSE06, without strain. HSE06 relaxed the atoms to 0.005 eV/Å without strain, and to 0.01 at each strain of the series. DD-r²SCAN and r²SCAN each moved the atoms again, without strain. Each method has its own lattice and elastic constants, and its cutoff's middle is 510 eV in HSE06, 570 eV in DD-r²SCAN and 570 eV in r²SCAN. DD-r²SCAN is a dielectric-dependent global hybrid on r²SCAN, whose 26.5% of exact exchange is the inverse of r²SCAN's optical permittivity. G₀W₀ gives only the slope of the host's gap, on r²SCAN's orbitals and lattice and among 4×2×2 k-points, and warned that its gap or screening isn't converged. Each relaxed cell was searched for lower electronic states, with an open shell's net spin held. A strained one starts from the unstrained structure and magnetic order, so another form may come lower under strain. Dipoles come from the stress less the perfect supercell's, averaged over the defect's own symmetry. Charged formation energies have Kumagai and Oba's correction, with r²SCAN's static permittivity and its slope in the strain. Their dipoles take the band edge's own slope, in place of the program's estimated offset.", "known_error": "Against measurements, and as a share of their mean size, HSE06 missed the volumes of 12 dopants in Si, Ge, GaAs and diamond by 20% on average, the pressure shifts of 16 levels in Si, Ge, GaAs and InP by 19%, and the traceless dipoles of 6 defects in Si and diamond by 26%, with every clear sign right. Most of those levels' shifts are largely the band's own. No other host was checked, and so no oxide or nitride.", "definitions": "Strain and stress are positive in tension. The conventional cell's a lies along x and its b in the plane of x and y, and tensors are listed as xx, yy, zz, yz, xz and xy. The elastic dipole is minus the formation energy's slope in the strain, with the atoms' chemical potentials fixed. The relaxation volume is that energy's slope in the pressure, where 1 Å³ is 6.24 meV/GPa. It's the crystal's change of volume at a fixed number of sites. An atom's listed neighbours are only its nearest, and may leave out bonds that are over about a tenth longer. A charged defect's values depend on where its electrons go, and have the Fermi level tied to the valence band's top unless they name the conduction band. Where a strain splits either edge, dipoles and slopes take its mean, while the series takes the highest valence state and the lowest conduction one. Under biaxial strain the crystal is a film on the named plane with a free face, and under uniaxial stress a bar along the named direction with free sides, both by linear elasticity. The values hold only for the printed form and its copies under the host's symmetry. Any form on an unlike site or along an unlike bond wasn't strained, though it can lie close in energy and have slopes of the other sign.", "notes": ["All the methods share a supercell and k-point that needn't have the host's symmetry. Where an unpaired electron has nearly equal orbitals to choose from, that can pick one or turn the dipole."], "host_crystal": {"space_group": "C2/m", "a_b_c_Å": {"HSE06": [12.279, 3.042, 5.808], "DD-r²SCAN": [12.163, 3.017, 5.77], "r²SCAN": [12.256, 3.04, 5.809]}, "β_in_HSE06_degrees": 103.8, "volume_per_atom_Å3": {"HSE06": 10.53, "DD-r²SCAN": 10.28, "r²SCAN": 10.51}, "bulk_modulus_GPa": {"HSE06": 181, "DD-r²SCAN": 197, "r²SCAN": 181}, "elastic_constants_in_HSE06_GPa": {"C11": 246, "C12": 127, "C13": 135, "C15": -19, "C22": 357, "C23": 81, "C25": 14, "C33": 358, "C35": 8, "C44": 52, "C46": 18, "C55": 76, "C66": 99}, "band_gap_eV": {"HSE06": 4.19, "DD-r²SCAN": 5.74, "r²SCAN": 3.02}, "gap_under_pressure_meV_per_GPa": {"HSE06": 46.3, "DD-r²SCAN": 44.7, "r²SCAN": 45.0, "G₀W₀": 53.8}, "dipole_to_add_per_unit_charge_for_the_conduction_band_in_HSE06_eV": [8.4, 7.8, 9.0, 0.0, -0.6, 0.0]}, "states": [{"charge": 1, "net_spin_μB": 0, "structure_in_HSE06": {"point_group_within_0.1_Å": "m", "in_words": "One Ni has 6 O at 1.87 to 1.92 Å, and lies on a site of Ga, which in the perfect crystal has 6 neighbours at a mean 2.00 Å.", "nearest_atoms_Å": ["Ni 0.00 0.00 0.00", "O -1.83 0.00 -0.40", "O 0.31 1.42 -1.18", "O 0.31 -1.42 -1.19", "O 1.80 0.00 0.53", "O -0.17 -1.43 1.28", "O -0.17 1.43 1.28"]}, "Bader_charges_and_volumes_in_HSE06": "Ni +1.64 e and 6.8 Å³; the perfect host's Ga +2.01 e and 7.7 Å³; the perfect host's O -1.34 e and 12.4 Å³", "elastic_dipole_eV": {"HSE06": [-6.6, -6.0, -5.1, 0.0, -0.1, 0.0], "DD-r²SCAN": [-7.0, -6.4, -5.6, 0.0, 0.0, 0.0], "r²SCAN": [-6.3, -5.5, -4.3, 0.0, -0.2, 0.0]}, "relaxation_volume_Å3": {"HSE06": -5.4, "DD-r²SCAN": -5.2, "r²SCAN": -4.9}, "relaxation_volume_with_the_Fermi_level_at_the_conduction_band_Å3": {"HSE06": 2.1, "DD-r²SCAN": 1.9, "r²SCAN": 2.3}, "slopes_of_the_formation_energy": {"meV_per_%_of_biaxial_strain": {"(0 0 1)": {"HSE06": 95, "DD-r²SCAN": 99, "r²SCAN": 91}}, "meV_per_%_of_strain_under_uniaxial_stress": {"[1 0 0]": {"HSE06": 33, "DD-r²SCAN": 34, "r²SCAN": 34}}}}, {"charge": 0, "net_spin_μB": 1, "structure_in_HSE06": {"point_group_within_0.04_Å": "1", "in_words": "One Ni has 6 O at 1.89 to 2.13 Å, and lies on a site of Ga, which in the perfect crystal has 6 neighbours at a mean 2.00 Å. The largest moments, in μB, are 0.89 on Ni.", "nearest_atoms_Å": ["Ni 0.00 0.00 0.00", "O -1.85 0.00 -0.40", "O 1.80 -0.02 0.58", "O 0.31 -1.47 -1.17", "O -0.17 1.46 1.30", "O 0.37 1.56 -1.25", "O -0.17 -1.60 1.39"]}, "Bader_charges_and_volumes_in_HSE06": "Ni +1.55 e and 7.5 Å³", "elastic_dipole_eV": {"HSE06": [-4.3, -1.4, -1.9, -2.5, -0.3, -0.4], "DD-r²SCAN": [-4.3, -1.2, -1.8, -2.4, -0.4, -0.4], "r²SCAN": [-4.4, -0.9, -1.4, -1.6, -0.4, -0.2]}, "relaxation_volume_Å3": {"HSE06": -2.5, "DD-r²SCAN": -2.2, "r²SCAN": -2.3}, "slopes_of_the_formation_energy": {"meV_per_%_of_biaxial_strain": {"(0 0 1)": {"HSE06": 47, "DD-r²SCAN": 45, "r²SCAN": 44}}, "meV_per_%_of_strain_under_uniaxial_stress": {"[1 0 0]": {"HSE06": 34, "DD-r²SCAN": 35, "r²SCAN": 37}}}}, {"charge": -1, "net_spin_μB": 2, "structure_in_HSE06": {"point_group_within_0.04_Å": "m", "in_words": "One Ni has 6 O at 2.01 to 2.14 Å, and lies on a site of Ga, which in the perfect crystal has 6 neighbours at a mean 2.00 Å. The largest moments, in μB, are 1.72 on Ni.", "nearest_atoms_Å": ["Ni 0.00 0.00 0.00", "O -1.97 0.00 -0.39", "O 0.39 1.59 -1.22", "O 0.39 -1.59 -1.22", "O 1.94 0.00 0.71", "O -0.16 -1.60 1.41", "O -0.16 1.60 1.40"]}, "Bader_charges_and_volumes_in_HSE06": "Ni +1.35 e and 8.7 Å³", "elastic_dipole_eV": {"HSE06": [2.9, 3.2, 2.8, 0.0, 0.2, 0.0], "DD-r²SCAN": [3.1, 3.5, 3.2, 0.0, 0.1, 0.0], "r²SCAN": [2.7, 2.9, 2.4, 0.0, 0.2, 0.0]}, "relaxation_volume_Å3": {"HSE06": 2.6, "DD-r²SCAN": 2.7, "r²SCAN": 2.4}, "relaxation_volume_with_the_Fermi_level_at_the_conduction_band_Å3": {"HSE06": -4.8, "DD-r²SCAN": -4.5, "r²SCAN": -4.8}, "slopes_of_the_formation_energy": {"meV_per_%_of_biaxial_strain": {"(0 0 1)": {"HSE06": -44, "DD-r²SCAN": -46, "r²SCAN": -41}}, "meV_per_%_of_strain_under_uniaxial_stress": {"[1 0 0]": {"HSE06": -11, "DD-r²SCAN": -11, "r²SCAN": -12}}}}], "levels": [{"transition": "(+1/0)", "above_the_valence_band_eV": {"HSE06": 1.03, "DD-r²SCAN": 1.4, "r²SCAN": 0.78}, "growth_of_its_distance_from_the_valence_band_meV_per_GPa": {"HSE06": 18, "DD-r²SCAN": 19, "r²SCAN": 16}, "growth_of_its_distance_from_the_conduction_band_meV_per_GPa": {"HSE06": 28, "DD-r²SCAN": 26, "r²SCAN": 29}}, {"transition": "(0/-1)", "above_the_valence_band_eV": {"HSE06": 1.76, "DD-r²SCAN": 2.15, "r²SCAN": 1.41}, "growth_of_its_distance_from_the_valence_band_meV_per_GPa": {"HSE06": 32, "DD-r²SCAN": 31, "r²SCAN": 29}, "growth_of_its_distance_from_the_conduction_band_meV_per_GPa": {"HSE06": 14, "DD-r²SCAN": 14, "r²SCAN": 16}}], "agreement_of_the_methods": "Each of the defect's volumes and slopes has 3 methods. Of the 15 that aren't close to zero, they agree on every sign, and their range is a median 9% of the largest size. They agree on the order of the charges' volumes.", "series_in_HSE06": {"hydrostatic_pressure": {"volume_change_%": [-1.5, 0.0, 1.5], "pressure_GPa": [2.8, 0.0, -2.63], "band_gap_eV": [4.316, 4.19, 4.065], "charge_+1": {"change_in_formation_energy_meV": [-91, 0, 87], "the_same_at_the_conduction_band_meV": [35, 0, -38], "mean_distance_from_Ni_to_its_6_nearest_O_Å": [1.883, 1.891, 1.9]}, "charge_0": {"change_in_formation_energy_meV": [-44, 0, 41], "mean_distance_from_Ni_to_its_5_nearest_O_Å": [1.93, 1.938, 1.947]}, "charge_-1": {"change_in_formation_energy_meV": [43, 0, -45], "mean_distance_from_Ni_to_its_6_nearest_O_Å": [2.058, 2.07, 2.082]}, "(+1/0)_above_the_valence_band_eV": [1.08, 1.032, 0.986], "(0/-1)_above_the_valence_band_eV": [1.842, 1.755, 1.668]}, "biaxial_strain_on_(0 0 1)": {"strain_%": [-2.0, -1.0, 0.0, 1.0, 2.0], "stress_GPa": [-7.17, -3.62, 0.0, 3.62, 7.17], "volume_change_per_unit_strain": 1.39, "band_gap_eV": [4.386, 4.293, 4.19, 4.038, 3.861], "rise_of_the_valence_top_beyond_its_mean_slope_meV": [-2, -1, 0, 41, 98], "charge_+1": {"change_in_formation_energy_meV": [-202, -98, 0, 132, 275], "the_same_at_the_conduction_band_meV": [-6, 5, 0, -20, -54], "mean_distance_from_Ni_to_its_6_nearest_O_Å": [1.876, 1.883, 1.891, 1.899, 1.907]}, "charge_0": {"change_in_formation_energy_meV": [-100, -49, 0, 44, 83], "mean_distance_from_Ni_to_its_5_nearest_O_Å": [1.924, 1.931, 1.938, 1.946, 1.955]}, "charge_-1": {"change_in_formation_energy_meV": [72, 41, 0, -89, -200], "mean_distance_from_Ni_to_its_6_nearest_O_Å": [2.048, 2.059, 2.07, 2.082, 2.095]}, "(+1/0)_above_the_valence_band_eV": [1.134, 1.081, 1.032, 0.944, 0.841], "(0/-1)_above_the_valence_band_eV": [1.928, 1.844, 1.755, 1.622, 1.471]}, "uniaxial_stress_along_[1 0 0]": {"strain_%": [-1.0, 0.0, 1.0], "stress_GPa": [-1.6, 0.0, 1.59], "volume_change_per_unit_strain": 0.39, "band_gap_eV": [4.221, 4.19, 4.157], "charge_+1": {"change_in_formation_energy_meV": [-33, 0, 35], "the_same_at_the_conduction_band_meV": [-2, 0, 1], "mean_distance_from_Ni_to_its_6_nearest_O_Å": [1.889, 1.891, 1.893]}, "charge_0": {"change_in_formation_energy_meV": [-36, 0, 31], "mean_distance_from_Ni_to_its_5_nearest_O_Å": [1.938, 1.938, 1.94]}, "charge_-1": {"change_in_formation_energy_meV": [11, 0, -14], "mean_distance_from_Ni_to_its_6_nearest_O_Å": [2.068, 2.07, 2.072]}, "(+1/0)_above_the_valence_band_eV": [1.029, 1.032, 1.028], "(0/-1)_above_the_valence_band_eV": [1.802, 1.755, 1.71]}}, "run_times": ["HSE06 relaxation and search for lower states of the perfect supercell, in the DFT code (170 atoms): 29 s on one H200.", "HSE06 relaxation and search for lower states, in the DFT code, 3 runs (170 atoms): 31 to 38 s each on one H200.", "HSE06 relaxations and searches for lower states under strain of the perfect supercell, in the DFT code, 2 runs (170 atoms): 53 to 57 s each on one H200.", "HSE06 relaxations and searches for lower states under strain of the perfect supercell, in the DFT code (170 atoms): 91 s on one H100.", "HSE06 relaxations and searches for lower states under strain, in the DFT code, 3 runs (170 atoms): 198 to 255 s each on one H200.", "DD-r²SCAN relaxation and search for lower states of the perfect supercell, in the DFT code (170 atoms): 42 s on one H200.", "DD-r²SCAN relaxation and search for lower states, in the DFT code, 3 runs (170 atoms): 45 to 84 s each on one H200.", "r²SCAN relaxation and search for lower states of the perfect supercell, in the DFT code (170 atoms): 139 s on 8 vCPUs (AMD EPYC).", "r²SCAN relaxation and search for lower states, in the DFT code, 3 runs (170 atoms): 387 to 1,050 s each on 8 vCPUs (Intel Xeon)."]}